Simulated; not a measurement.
{"formula": "YMg2Sn2", "space_group": "P4/mmm", "property": "orbital make-up of the electronic states", "method": {"name": "r²SCAN, with Löwdin's projections of the states", "program": "our DFT code", "known_error": "In our tests on 61 crystals, our DFT code and VASP agreed within 0.05 eV on a centre and 1 point on a share nine times in ten, but another choice of orbitals often changes a share by 10 to 60% of itself, and typically moves a centre by 0.1 eV, or by 0.3 for an early metal's d and 0.7 for a metal's p."}, "notes": ["Our DFT code projects the states on free atoms' orbitals, made orthogonal by Löwdin's method, and our own script averages over energy, so counts and shares are approximate.", "A shell's centre is the mean energy of the middle 80% of its filled states, over all its element's atoms, and its marks are the means around their 10% and 90% points. Its count includes its share of the bonds, so a formally empty shell has one too.", "Energies are from the Fermi level, and states are counted down to −17 eV. A shell may have gaps between its marks, so its centre is a mean and needn't be a level. Weight in a distant band can pull a mark far out, and the centre too.", "Densities of states are of both spins, and are converged to about 5%, except beside narrow peaks and in dips. Those at the Fermi level are averaged over about 0.1 eV, so beside a steep edge they take in its tail.", "The rest of the states lies in shells that aren't named, such as most elements' outer s, or in no orbital, as between the atoms. Most metals' empty p shells aren't projected on, so their neighbours' counts and shares take in part of that weight.", "The d shell of Y is wide enough to take in part of the neighbours' states, so its weight in the filled states and at the Fermi level can be too high.", "These states are calculated without spin–orbit coupling, which would split Sn 5p."], "structure": {"cell": {"a": 4.389, "c": 6.552}, "sites": [["Y", "1a", 0, 0, 0], ["Mg", "2e", 0, 0.5, 0.5], ["Sn", "2h", 0.5, 0.5, 0.2105]], "relaxed_in": "r²SCAN", "starting_structure": "a guess, made by putting other elements into a structure that a learned potential had relaxed, and scaling its cell"}, "values": {"filled_shells": {"Y 4d": {"electrons_per_atom": 2.2, "centre_eV": -2.03, "lower_mark_eV": -6.4, "upper_mark_eV": -0.3}, "Sn 5s": {"electrons_per_atom": 1.5, "centre_eV": -7.83, "lower_mark_eV": -9.7, "upper_mark_eV": -3.0}, "Sn 5p": {"electrons_per_atom": 3.5, "centre_eV": -2.88, "lower_mark_eV": -5.9, "upper_mark_eV": -0.9}}, "states_at_the_fermi_level_per_eV_per_atom": 0.35, "mean_states_per_eV_per_atom_in_ranges_from_the_fermi_level": {"−1.5 to 0 eV": 0.39, "−0.3 to 0 eV": 0.39, "0 to 0.3 eV": 0.43, "0 to 1.5 eV": 0.46}, "shares_at_the_fermi_level_percent": {"Y 4d": 39, "Sn 5p": 37, "Sn 5s": 7, "the rest": 17}, "states_at_the_fermi_level_per_eV_per_atom_of_its_element": {"Y 4d": 0.69, "Sn 5s": 0.059, "Sn 5p": 0.33}}, "ground_state": {"method": "r²SCAN", "program": "our DFT code", "energy_above_hull_meV_per_atom": 146, "magnetic_order": "none"}, "notes_on_the_results": {"notes": ["Within 1.5 eV of the Fermi level the density of states, per eV and atom and averaged over about 0.1 eV, is highest (0.66) at +1.20 eV. Within 1.5 eV of the Fermi level it is lowest (0.28) at +0.50 eV."]}, "run_times": {"this_property": ["Our DFT code, r²SCAN single point with density of states (5 atoms, 384 k-points, 2,250-point k-mesh for the density of states): 27 s on 4 vCPUs (AMD EPYC)."]}}